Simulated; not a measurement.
{"subject": "Segregation of B to the Σ11 (332)[1-10] symmetric tilt boundary of Mo (bcc)", "series": ["Guests at the Σ11 (332)[1-10] symmetric tilt boundary of Mo (bcc), in which the guest changes", "B at the grain boundaries of Mo (bcc), in which the boundary changes", "B at the Σ11 (332)[1-10] symmetric tilt boundary of bcc metals, in which the host changes"], "method": "Plane-wave PAW r²SCAN, at a cutoff of 450 eV, with no spin–orbit coupling, zero-point energy or entropy. The periodic cell has 152 sites and one guest for every 0.93 nm² of the boundary, 10.3 Å from its images. Its size is fixed, and its second boundary, whose atoms are held, is 13.0 Å away. The learned potential PET-MAD proposed forms at the boundary from 54 starts. r²SCAN relaxed 6 of those forms, mostly the likeliest to be lowest. The perfect crystal, in a cell of 128 sites, was searched likewise. The starts had the guest both on sites and in holes, and an atom that it replaces goes to the perfect crystal. A guest beside a vacancy wasn't tried, and a large one may lie lower there. Relaxations ran to 0.015 eV/Å, looser than the program's default, on 4 k-points with a Gaussian smearing of 0.25 eV. Each energy is a single point on 24 k-points, at a smearing of 0.15 eV, with a search for lower electronic states, extrapolated to no smearing. In those the program solves a few k-points and interpolates to the rest, which isn't its default, and the search's trials take a coarser mesh. The other cells' meshes are about as dense. The other methods are such single points on r²SCAN's lowest structures, scaled to their own volume of Mo: PBEsol (300 eV, lengths × 0.9932) and RPBE (300 eV, lengths × 1.008). Neighbours are an element's atoms up to 1.25 times as far as its nearest. A segregation energy is a form's energy less that of the guest's lowest form in the perfect crystal, so a negative one means that the boundary binds it. Whether the guest would dissolve or precipitate isn't tested.", "known_errors": "In our tests on 14 cases in metals, twice the area moved the lowest segregation energy by 0.04 eV on average (6% of the mean size, and at most 0.20 eV), and the change in the work of separation by 0.05 eV on average (5% of the mean size, and at most 0.39 eV). Harder searches on other potentials found a form over 0.05 eV lower, in the bulk or at the boundary, in none of 40 random cases, and on the faces in 1 of 40.", "lab_check": "This sort missed its lab check, of segregation energies in metals. Differences between guests' enthalpies in one metal were off by 0.43 eV, or 139% of their measured size. The median of three of our higher-energy boundaries stood for a polycrystal. Ours is the lowest site's energy at 0 K, while a measurement is made hot, and averages over many sites.", "clean_boundary": {"method": "r²SCAN", "crystal": "bcc", "sigma": 11, "disorientation_deg": 50.48, "energy_J_m2": 1.934, "excess_volume_A": 0.22, "work_of_separation_J_m2": 4.58, "roomiest_hole_radius_A": 2.0, "roomiest_hole_radius_in_the_bulk_A": 1.76, "repeat_in_coincidence_cells": 1, "found_by": "A search of 5,443 trials on interatomic potentials, ranked by the learned PET-MAD, varied the grains' slide, the boundary's number of atoms and its repeat, at the crystal's composition. r²SCAN relaxed the lowest candidates, and this is the lowest of those that ended soundly, or the simplest that ties with it. Another form lies within 3% of its energy."}, "in_the_perfect_crystal": [{"form": "interstitial", "r²SCAN": {"nearest_site_of_the_clean_cell_A": 1.58, "guest_to_neighbours_A": {"Mo": [1.98, 1.98, 2.2, 2.2, 2.21, 2.21]}, "guest_Voronoi_volume_A3": 9.6, "largest_move_of_the_host_A": 0.41, "guest_Bader_charge_e": -1.09}}, {"form": "in place of Mo", "r²SCAN": {"site_without_the_guest": {"neighbours": "14 Mo at a mean 2.91 Å", "Voronoi_volume_A3": 15.6}, "guest_off_that_site_A": 0.5, "guest_to_neighbours_A": {"Mo": [2.45, 2.45, 2.45, 2.46, 2.62, 3.02, 3.02, 3.03, 3.03]}, "guest_Voronoi_volume_A3": 14.9, "largest_move_of_the_host_A": 0.05, "guest_Bader_charge_e": -0.77, "above_the_lowest_eV": 0.35}}], "at_the_boundary": [{"form": "interstitial, 0.7 Å from the plane", "such_places_per_nm2": 8.59, "r²SCAN": {"nearest_site_of_the_clean_cell_A": 1.75, "guest_to_neighbours_A": {"Mo": [2.14, 2.16, 2.3, 2.6, 2.61, 2.62, 2.64, 2.66, 2.68]}, "guest_Voronoi_volume_A3": 11.9, "largest_move_of_the_host_A": 0.72, "guest_Bader_charge_e": -0.91, "segregation_energy_eV": -2.35}}, {"form": "interstitial, 2.0 Å from the plane", "such_places_per_nm2": 17.18, "r²SCAN": {"nearest_site_of_the_clean_cell_A": 1.31, "guest_to_neighbours_A": {"Mo": [2.11, 2.16, 2.2, 2.21, 2.24, 2.25]}, "guest_Voronoi_volume_A3": 11.0, "largest_move_of_the_host_A": 0.89, "guest_Bader_charge_e": -1.03, "segregation_energy_eV": -2.01}}, {"form": "in place of Mo, 0.7 Å from the plane", "such_places_per_nm2": 8.59, "r²SCAN": {"site_without_the_guest": {"neighbours": "12 Mo at a mean 2.84 Å", "Voronoi_volume_A3": 15.6}, "guest_off_that_site_A": 0.43, "guest_to_neighbours_A": {"Mo": [2.34, 2.4, 2.47, 2.51, 2.68, 2.68, 2.77, 2.77, 2.79, 2.79]}, "guest_Voronoi_volume_A3": 13.5, "largest_move_of_the_host_A": 0.35, "guest_Bader_charge_e": -0.92, "segregation_energy_eV": -1.48}}, {"form": "interstitial, 2.9 Å from the plane", "such_places_per_nm2": 8.59, "r²SCAN": {"nearest_site_of_the_clean_cell_A": 1.18, "guest_to_neighbours_A": {"Mo": [2.12, 2.14, 2.24, 2.24, 2.27, 2.32]}, "guest_Voronoi_volume_A3": 11.2, "largest_move_of_the_host_A": 1.05, "guest_Bader_charge_e": -1.03, "segregation_energy_eV": -1.35}}, {"form": "interstitial, 3.3 Å from the plane", "such_places_per_nm2": 17.18, "r²SCAN": {"nearest_site_of_the_clean_cell_A": 1.18, "guest_to_neighbours_A": {"Mo": [2.12, 2.18, 2.19, 2.2, 2.25, 2.3]}, "guest_Voronoi_volume_A3": 11.3, "largest_move_of_the_host_A": 1.17, "guest_Bader_charge_e": -1.02, "segregation_energy_eV": -1.31}}, {"form": "in place of Mo, 1.9 Å from the plane", "such_places_per_nm2": 8.59, "r²SCAN": {"site_without_the_guest": {"neighbours": "12 Mo at a mean 2.83 Å", "Voronoi_volume_A3": 15.5}, "guest_off_that_site_A": 0.38, "guest_to_neighbours_A": {"Mo": [2.29, 2.42, 2.43, 2.46, 2.48, 2.75, 2.76]}, "guest_Voronoi_volume_A3": 13.8, "largest_move_of_the_host_A": 0.51, "guest_Bader_charge_e": -0.93, "segregation_energy_eV": -1.15}}], "lowest_form": {"segregation_energy_eV": {"r²SCAN": -2.35, "PBEsol": -2.3, "RPBE": -2.07}, "agreement": "The methods agree on the sign. In r²SCAN, PBEsol and RPBE the boundary binds the guest. They span 0.28 eV, or 12% of the largest."}, "cohesion": {"method": "The cell is parted at the weakest cut that was found for the clean boundary (others may be as weak) by 13 Å of vacuum, with a dipole correction, and relaxed. The change in the work of separation is the guest's energy on the faces less that in its lowest form at the boundary (Rice and Wang's measure), so a positive one strengthens it and a negative one embrittles it. This is ideal brittle parting, with no plasticity, and it matters only as far as the guest gathers there. r²SCAN relaxed 3 of the potential's forms on the faces.", "lab_check": "This sort passed its lab check, of the sign of a guest's effect on cohesion in metals. Most of those measurements are loose, and the size of the change is unchecked.", "with_the_guest_in_its_lowest_form_on_or_just_under_either_face": {"form": "in place of Mo, 0.5 Å beneath the outermost plane of a face, though open to the vacuum", "r²SCAN": {"site_without_the_guest": {"neighbours": "7 Mo at a mean 2.78 Å"}, "guest_off_that_site_A": 0.53, "guest_to_neighbours_A": {"Mo": [2.12, 2.38, 2.55, 2.55, 2.61, 2.62]}, "largest_move_of_the_host_A": 0.17, "guest_Bader_charge_e": -0.89, "change_in_work_function_eV": 0.12, "segregation_energy_eV": -2.04}, "change_in_work_of_separation_eV_per_guest": {"r²SCAN": 0.31, "PBEsol": 0.28, "RPBE": 0.31}, "at_this_coverage": {"r²SCAN": {"J_m2": 0.05, "percent_of_the_clean_work": 1.2}}, "agreement": "The methods agree on the sign. In r²SCAN, PBEsol and RPBE it raises the work of separation of the boundary. They span 0.03 eV, or 10% of the largest."}, "with_the_guest_left_where_that_cut_finds_it": {"form": "added, in the outermost plane of a face", "r²SCAN": {"guest_to_neighbours_A": {"Mo": [2.14, 2.32, 2.53, 2.55, 2.62, 2.64]}, "largest_move_of_the_host_A": 0.26, "guest_Bader_charge_e": -0.87, "change_in_work_function_eV": 0.15, "segregation_energy_eV": -1.99}, "change_in_work_of_separation_eV_per_guest": {"r²SCAN": 0.36, "PBEsol": 0.32, "RPBE": 0.36}, "at_this_coverage": {"r²SCAN": {"J_m2": 0.06, "percent_of_the_clean_work": 1.4}}, "agreement": "The methods agree on the sign. In r²SCAN, PBEsol and RPBE it raises the work of this parting, which isn't the easiest. They span 0.04 eV, or 11% of the largest."}}, "structure": {"about": "The lowest form at the boundary, relaxed in r²SCAN, in Å, from the guest outwards. The boundary is normal to z.", "cell": [[8.912, 5.225, 0.0], [-8.912, 5.225, 0.0], [0.0, 0.0, 25.967]], "atoms": "B 0.00 0.00 0.00; Mo -0.01 0.78 -2.00; Mo -0.01 0.66 2.06; Mo -0.01 -2.25 0.45; Mo 2.16 -0.76 -1.25; Mo -2.17 -0.75 -1.25; Mo 2.05 1.63 0.05; Mo -2.07 1.63 0.05; Mo 2.18 -0.81 1.30; Mo -2.20 -0.81 1.30; Mo -0.01 3.17 -0.27; Mo -0.01 -1.65 -3.16; Mo -0.01 -1.80 3.23; Mo 2.25 2.18 -2.45; Mo 2.24 2.06 2.58; Mo -2.26 2.18 -2.46; Mo -2.25 2.06 2.58; Mo 2.23 -3.57 0.02; Mo -2.25 -3.57 0.02; Mo 2.24 -0.19 -3.83; Mo -2.25 -0.19 -3.82; Mo 2.23 -0.34 3.91; Mo 2.22 -3.05 -2.47; Mo -2.24 -3.05 -2.47; Mo -2.25 -0.34 3.91; Mo 2.23 -3.17 2.55; Mo -2.25 -3.18 2.55; Mo -0.01 1.26 -4.52; Mo -0.01 3.47 3.17; Mo -0.01 1.09 4.60; Mo 4.41 0.68 -1.66; Mo -4.42 0.68 -1.66; Mo -0.01 3.61 -3.12; Mo -0.01 -4.47 -1.70; Mo 4.42 0.63 1.77; Mo -4.43 0.63 1.77; Mo -0.01 -4.66 1.77; Mo 4.48 -2.23 0.20; Mo -4.50 -2.23 0.20; Mo 4.43 -1.63 -3.05; Mo -4.45 -1.63 -3.05; Mo 4.43 -1.76 3.17; Mo -4.44 -1.76 3.17; Mo -0.01 -1.14 -5.80; Mo -0.01 -4.00 -4.45; Mo -0.01 -1.30 5.90; Mo -0.01 -4.16 4.52; Mo 2.23 -2.57 -5.13; Mo -2.25 -2.57 -5.13; Mo 2.23 2.67 -5.13; Mo -2.25 2.67 -5.13; Mo 2.23 2.51 5.22; Mo -2.25 2.51 5.22; Mo 2.22 -2.72 5.22; Mo -2.24 -2.72 5.22; Mo 4.44 1.22 -4.42; Mo -4.46 1.23 -4.42; Mo 4.45 1.08 4.52; Mo -4.47 1.08 4.52; Mo 6.65 -0.82 1.32; Mo 6.68 -0.73 -1.22; Mo -6.66 -0.82 1.32; Mo -6.70 -0.73 -1.22; Mo 2.23 0.30 -6.47; Mo -2.24 0.30 -6.47; Mo 2.23 0.12 6.56; Mo -2.25 0.12 6.56; Mo -0.01 3.93 5.88; Mo -0.01 4.11 -5.79; Mo -0.01 1.73 -7.15; Mo 4.45 -1.13 -5.79; Mo -0.01 1.55 7.23; Mo -4.47 -1.13 -5.79; Mo 4.45 -1.30 5.88; Mo -4.47 -1.30 5.88; Mo 6.67 -0.19 -3.78; Mo -6.68 -0.19 -3.78; Mo 6.67 -0.33 3.87; Mo -6.68 -0.33 3.87; Mo -0.01 -3.49 -7.14; Mo -0.01 -3.68 7.23; Mo 2.22 -2.07 -7.79; Mo -2.24 -2.07 -7.79; Mo 2.22 -2.26 7.89; Mo -2.24 -2.26 7.89; Mo -0.01 -0.63 -8.50; Mo 4.45 1.73 -7.13; Mo -4.47 1.73 -7.14; Mo -0.01 -0.83 8.57; Mo 4.45 1.55 7.22; Mo -4.47 1.55 7.22; Mo 2.22 3.16 -7.79; Mo -2.24 3.16 -7.79; Mo 2.21 2.97 7.89; Mo -2.24 2.97 7.89; Mo 6.67 0.30 -6.46; Mo -6.69 0.30 -6.46; Mo 6.67 0.12 6.55; Mo -6.69 0.12 6.55; Mo 2.22 0.78 -9.13; Mo -2.24 0.78 -9.13; Mo 2.22 0.58 9.22; Mo -2.24 0.58 9.22; Mo 4.45 -0.63 -8.49; Mo -4.47 -0.63 -8.49; Mo -0.01 4.40 8.57; Mo -0.01 4.59 -8.50; Mo 4.45 -0.83 8.57; Mo -4.47 -0.83 8.57; Mo -0.01 2.23 -9.83; Mo -0.01 2.01 9.92; Mo -0.01 -3.00 -9.83; Mo -0.01 -3.21 9.92; Mo 2.22 -1.56 -10.40; Mo -2.24 -1.56 -10.40; Mo 2.22 -1.81 10.56; Mo -2.24 -1.81 10.56; Mo 4.44 2.22 -9.83; Mo -4.47 2.22 -9.82; Mo 4.44 2.01 9.92; Mo -4.47 2.01 9.92; Mo 2.22 3.67 -10.40; Mo -2.24 3.67 -10.40; Mo -0.01 -0.37 11.26; Mo -0.01 -0.11 -11.31; Mo 2.22 3.42 10.56; Mo -2.24 3.42 10.56; Mo 6.67 0.78 -9.12; Mo -6.69 0.78 -9.12; Mo 6.67 0.58 9.21; Mo -6.70 0.58 9.21; Mo 2.22 1.30 -11.62; Mo -2.24 1.30 -11.62; Mo 2.22 1.05 11.83; Mo -2.24 1.05 11.83; Mo 4.44 -0.37 11.25; Mo -4.47 -0.37 11.25; Mo 4.44 -0.11 -11.31; Mo -4.47 -0.11 -11.31; Mo -0.01 4.86 11.25; Mo -0.01 5.12 -11.31; Mo 2.22 -3.92 -11.62; Mo -0.01 2.50 12.74; Mo -0.01 -2.72 12.74; Mo 2.22 -1.31 -12.92; Mo -2.24 -1.31 -12.92; Mo 6.67 1.30 -11.62; Mo 6.67 1.05 11.83; Mo -6.70 1.05 11.83; Mo 2.22 3.92 -12.92; Mo 4.44 2.50 12.74; Mo -4.47 2.50 12.74; Mo 6.67 -1.31 -12.92"}, "run_times": ["relaxations with the learned potential PET-MAD, which propose the guest's sites, 3 runs (128 to 152 atoms): 59 to 182 s each on 16 vCPUs (AMD EPYC, Intel Xeon).", "r²SCAN relaxation, 15 runs (128 to 153 atoms): 170 to 1,082 s each on 8 vCPUs (AMD EPYC, Intel Xeon).", "r²SCAN single point, with a search for lower electronic states, in the DFT code, 2 runs (128 to 152 atoms): 340 to 1,422 s each on 16 vCPUs (AMD EPYC).", "r²SCAN single point, with a search for lower electronic states, in the DFT code (129 atoms): 31 s on one H100.", "r²SCAN single point, with a search for lower electronic states, in the DFT code, 10 runs (128 to 153 atoms): 36 to 62 s each on one H200.", "PBEsol stresses of the perfect crystal, for its lattice, in the DFT code (1 atoms): 5 s on 16 vCPUs (AMD EPYC).", "PBEsol single point, with a search for lower electronic states, in the DFT code, 6 runs (129 to 153 atoms): 20 to 32 s each on one H200.", "PBEsol single point, with a search for lower electronic states, in the DFT code (128 atoms): 144 s on 16 vCPUs (AMD EPYC).", "RPBE stresses of the perfect crystal, for its lattice, in the DFT code (1 atoms): 4 s on 16 vCPUs (AMD EPYC).", "RPBE single point, with a search for lower electronic states, in the DFT code (129 atoms): 24 s on one H100.", "RPBE single point, with a search for lower electronic states, in the DFT code (128 atoms): 100 s on 16 vCPUs (AMD EPYC).", "RPBE single point, with a search for lower electronic states, in the DFT code, 5 runs (152 to 153 atoms): 21 to 33 s each on one H200.", "r²SCAN relaxation, 5 runs (152 to 153 atoms): 16 to 23 s each on one H200.", "r²SCAN relaxation, 2 runs (151 atoms): 333 to 842 s each on 16 vCPUs (AMD EPYC, Intel Xeon)."]}